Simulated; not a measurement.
{"formula": "HfRuSn", "space_group": "Pnma", "property": "plasma frequency and Fermi velocity", "method": {"name": "r²SCAN", "program": "The DFT code and BoltzTraP2 26.3.1", "known_error": "In our tests on 28 metals, its plasma frequencies missed the measured ones by 13% in the median and were mostly too high, most of all in the magnets Fe and FeSn, at 1.7 and 2.6 times the measured."}, "notes": ["BoltzTraP2 interpolated the bands from 1036 irreducible k-points. The sums over the Fermi surface are at 300 K, without spin–orbit coupling. The plasma frequency is Drude's, unscreened. All electrons are taken to have one mean free path λ, which isn't calculated. Correlations that make electrons heavier are left out."], "caution": "Some of these results are doubtful; see the notes after them.", "values": {"plasma_frequency_eV": 1.18, "rms_fermi_velocity_1e5_m_per_s": 2.41, "resistivity_times_mean_free_path_1e-16_ohm_m2": 96.7, "lowest_plasma_frequency_eV": 1.01, "highest_plasma_frequency_eV": 1.29, "resistivity_times_mean_free_path_along_best_axis_1e-16_ohm_m2": 87.1, "resistivity_times_mean_free_path_along_worst_axis_1e-16_ohm_m2": 119}, "structure": {"cell": {"a": 6.685, "b": 4.535, "c": 7.573}, "sites": [["Hf", "4c", -0.0099, 0.25, 0.2325], ["Ru", "4c", 0.1514, 0.25, 0.5578], ["Sn", "4c", 0.2531, 0.25, 0.9002]], "relaxed_in": "r²SCAN", "starting_structure": "a guess, made by putting other elements into a known structure and scaling its cell"}, "ground_state": {"method": "r²SCAN", "program": "dft", "energy_above_hull_meV_per_atom": 137, "magnetic_order": "none"}, "notes_on_the_results": {"notes": ["The plasma frequency is 1.29 eV along a, 1.23 along c and 1.01 along b, with a root mean square of 1.18. On their own k-mesh, these sums have 0.18 states per eV and atom at the Fermi level.", "The resistivity times λ is 87.1 × 10⁻¹⁶ Ω m² along c, 89.5 along a and 119 along b, with a harmonic mean of 96.7.", "In this method it has few carriers, whose number rests on a slight overlap of the bands, so these figures are only rough.", "The remaining notes are on the crystal's structure and ground state.", "The crystal's relaxation moved far from the starting structure."]}, "run_times": {"this_property": ["r²SCAN single point with band energies, 7 runs (12 atoms, 192 k-points): from 12 s (bands at 69 k-points) to 59 s (bands at 1,036 k-points) on 16 vCPUs (Intel Xeon), summing to 3.9 min.", "BoltzTraP2, band interpolation and Boltzmann transport, 4 runs (12 atoms, 8 bands): from 2 s (69 irreducible k-points) to 8 s (1,036 irreducible k-points) on 4 vCPUs (AMD EPYC), summing to 17 s.", "Together these used 64 vCPU-minutes."]}}